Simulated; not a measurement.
{"material": "R-3 In₆WO₁₂(12-3-1) on R-3m AgScO₂(01-12)", "family": "junctions of semiconductors and insulators", "design": {"substrate": "AgScO2", "film": "In6WO12", "fit": 1}, "method": "One abrupt interface between two stoichiometric slabs in vacuum, at 0 K, with the film strained to the substrate. Indices are on the axes of each space group's standard setting. Each crystal was relaxed beforehand in r²SCAN+rVV10 in VASP. The learned potential PET-MAD ranked its faces and endings, and with D3 chose the arrangement, and but for magnetic metals and some other magnets set the film's thinning and inner displacements and each slab's far face, which DFT holds as they are. r²SCAN+rVV10 in our DFT code (PAW, 480 eV, dipole correction) relaxed up to 6 Å on each side of the interface, and the same atoms of each slab alone, for up to three pairs of endings. The values are those of the pair with the highest work of separation less the cost of its two cuts, which is the potential's less what the bare slabs gain in DFT. Band edges are those of the unstrained bulk crystals in HSE06, plus any spin–orbit shift from r²SCAN in VASP, lined up by the atoms' potentials in each slab's middle, and followed to the interface along any field there.", "check_against_measurements": {"summary": "The valence offsets were compared with published measurements on 103 pairs, whatever face was measured, and the conduction offsets on 40, many of them derived from measured gaps. They were 0.91 and 0.93 eV off (root mean square). Half of the valence offsets were within 0.38 eV, but 19 missed by over 1 eV, and the worst by 3.9 eV. Sorted afterwards, those with a face that is said to be made neutral by a partly filled plane, or with a warning of a field, did no better than predicting no change, and those with a gap of over 6 eV were about 1.2 eV off. The work and the dipole are unchecked. About a fifth of the library was added after this comparison: most of its magnets, ordered alloys and semimetals, every crystal of over 24 atoms, and those with Pr, Nd or a noble gas.", "properties": {"valence offset": {"bar": "missed, with a mean error in a change of 0.92 eV, against a bar of 0.35 and 1.76 for predicting no change", "least_change_taken_as_resolved": "0.95 eV"}, "conduction offset": {"bar": "missed, with a mean error in a change of 0.70 eV, against a bar of 0.35 and 1.42 for predicting no change", "least_change_taken_as_resolved": "0.95 eV"}}}, "known_limit": "Our DFT code often warns that a k-mesh, which is shifted off Γ, lacks the crystal's symmetry. For 107 bulk crystals with that warning, the HSE06 gaps were within 0.1 eV of VASP's. Its effect on the slabs is untested.", "warnings": ["Nothing tests how far the two crystals would react in time, or whether this interface could be grown. Other faces, endings or oxygen contents can give very different values."], "substrate": {"formula": "AgScO2", "space_group": "R-3m", "lattice_lengths_A": [3.199, 3.199, 18.572], "face": "(01-12)", "cells_in_the_ending": 1, "outer_planes_before_relaxing": "O, AgSc at 0.6 Å, O at 1.2 Å, O at 2.7 Å", "on_the_relaxed_bare_face": "each element's outermost atom lies at a depth of 0.0 Å for O, 0.6 Å for Sc and 0.6 Å for Ag", "hse06_gap_eV": 3.52, "r2scan_rvv10_gap_without_spin_orbit_coupling_eV": 2.52, "spin_orbit_coupling_included": true, "bare_ionisation_energy_eV": 6.1, "bare_electron_affinity_eV": 2.58}, "film": {"formula": "In6WO12", "space_group": "R-3", "lattice_lengths_A": [9.497, 9.497, 8.948], "face": "(12-3-1)", "cells_in_the_ending": 1, "outer_planes_before_relaxing": "O₂, O₃ at 0.4 Å, In₃WO at 0.9 Å, In₃O at 1.3 Å", "on_the_relaxed_bare_face": "each element's outermost atom lies at a depth of 0.0 Å for O, 0.8 Å for In and 1.1 Å for W", "note": "The lattice lengths are the unstrained crystal's, and the bare levels the strained film's.", "hse06_gap_eV": 3.72, "r2scan_rvv10_gap_without_spin_orbit_coupling_eV": 2.7, "spin_orbit_coupling_included": true, "bare_ionisation_energy_eV": 8.1, "bare_electron_affinity_eV": 4.37}, "fit": "1 cell of In₆WO₁₂(12-3-1) on 4 of AgScO₂(01-12), with [1-10-1] along [2-1-10], in 82.7 Å² and 245 atoms; the film is strained by +2.9% and +1.3% in the plane and −2.2% along its normal", "values": {"valence_offset_eV": -1.35, "conduction_offset_eV": -1.15, "work_of_separation_J_per_m2": 1.58, "shortest_distance_across_A": 2.07, "interface_dipole_eV": 0.65, "alignment": "staggered (type II), with the lower conduction edge in In₆WO₁₂ and the higher valence edge in AgScO₂"}, "standard_errors": {}, "definitions": {"valence_offset_eV": "The film's valence edge less the substrate's.", "conduction_offset_eV": "The film's conduction edge less the substrate's.", "work_of_separation_J_per_m2": "The energy to part the interface into two relaxed slabs, with the film still strained.", "shortest_distance_across_A": "The shortest distance between an atom of the substrate and one of the film.", "interface_dipole_eV": "How far joining raises the film's levels against the substrate's, from where a common vacuum level puts them."}, "search": ["the learned potential PET-MAD, with D3's dispersion, relaxed 32 placings of 2 pairs of endings, and has a work of separation of 1.61 J/m² for this one", "AgScO₂ ends, before relaxing and in one cell of its face, in O, AgSc at 0.6 Å, O at 1.2 Å, O at 2.7 Å", "In₆WO₁₂ ends, before relaxing and in one cell of its face, in O₂, O₃ at 0.4 Å, In₃WO at 0.9 Å, In₃O at 1.3 Å"], "other_endings": ["in the same DFT with In₆WO₁₂ ending in O, O at 0.8 Å, O₃ at 1.2 Å, In₃WO at 1.7 Å (the cut goes through a plane of O₂, and leaves it partly filled, with O), which ranks 0.35 J/m² behind: valence offset −1.57 eV, conduction offset −1.37 eV, dipole +0.22 eV and work of separation 1.19 J/m², with a bare ionisation energy of 7.89 eV for In₆WO₁₂ and O–Sc nearest across (its joined cell's furthest atom, of O, moved 0.46 Å)"], "bonding": "shortest distance across 2.07 Å (O–Sc, the film's atom first); contacts within 1.17 times their covalent radii and 0.7 Å of both atoms' shortest: O–Sc 4.8 per nm² at 2.07–2.14 Å, In–O 3.6 per nm² at 2.18–2.32 Å, W–O 1.2 per nm² at 2.20 Å, In–Ag 2.4 per nm² at 3.01–3.07 Å", "structure": {"cell_A": [[-6.399, 0.0, 0.0], [-3.199, -12.921, 0.0], [0.0, 0.0, 51.2]], "symbols": "O Ag Sc O O Ag Sc O O Ag Sc O O Ag Sc O O Ag Sc O O Ag Sc O O Ag Sc O O Ag Sc O O Ag Sc O O Ag Sc O O Ag Sc O O Ag Sc O O Ag Sc O O Ag Sc O O Ag Sc O O Ag Sc O O Ag Sc O O Ag Sc O O Ag Sc O O Ag Sc O O Ag Sc O O Ag Sc O O Ag Sc O O Ag Sc O O Ag Sc O O Ag Sc O O Ag Sc O O Ag Sc O O O O O O O In In In W In In In O O O O O O O O O O O O In In In W In In In O O O O O O O O O O O O In In In W In In In O O O O O O O O O O O O In In In W In In In O O O O O O O O O O O O In In In W In In In O O O O O O O O O O O O In In In W In In In O O O O O O O O O O O O In In In W In In In O O O O O O", "substrate_atoms": 112, "positions_from_the_learned_potential_A": [[-3.2, -2.84, 6.84], [-3.2, -4.81, 7.42], [-4.8, -1.78, 7.43], [-3.2, -0.38, 7.87], [-4.8, -1.99, 9.45], [-4.8, -3.97, 10.03], [-3.2, -0.7, 9.95], [-4.8, -5.96, 10.56], [-3.2, -1.19, 12.02], [-3.2, -3.17, 12.61], [-4.8, -6.4, 12.61], [-3.2, -5.15, 13.21], [-4.8, -0.4, 14.68], [-4.8, -2.38, 15.27], [-3.2, -5.61, 15.27], [-4.8, -4.36, 15.86], [-6.4, -6.06, 17.33], [-3.2, -1.58, 17.93], [-4.8, -4.81, 17.93], [-3.2, -3.56, 18.52], [-4.75, -5.29, 19.94], [-4.79, -0.79, 20.55], [-3.16, -4.02, 20.58], [-4.75, -2.78, 21.12], [-6.26, -4.57, 22.57], [-6.43, -6.59, 23.26], [-4.68, -3.16, 23.25], [-3.02, -1.92, 23.6], [-6.4, -2.84, 6.84], [-6.4, -4.81, 7.42], [-1.6, -1.78, 7.43], [-6.4, -0.38, 7.87], [-1.6, -1.99, 9.45], [-1.6, -3.97, 10.03], [-6.4, -0.7, 9.95], [-1.6, -5.96, 10.56], [-6.4, -1.19, 12.02], [-6.4, -3.17, 12.61], [-1.6, -6.4, 12.61], [-6.4, -5.15, 13.21], [-1.6, -0.4, 14.68], [-1.6, -2.38, 15.27], [-6.4, -5.61, 15.27], [-1.6, -4.36, 15.86], [-3.2, -6.06, 17.33], [-6.4, -1.58, 17.93], [-1.6, -4.81, 17.93], [-6.4, -3.56, 18.52], [-1.57, -5.29, 19.96], [-1.59, -0.82, 20.52], [-6.34, -4.06, 20.59], [-1.53, -2.82, 21.1], [-3.16, -4.5, 22.61], [-3.25, -6.53, 23.1], [-1.51, -3.32, 23.17], [-6.35, -2.02, 23.66], [-3.2, -9.3, 6.84], [-3.2, -11.27, 7.42], [-4.8, -8.24, 7.43], [-3.2, -6.84, 7.87], [-4.8, -8.45, 9.45], [-4.8, -10.43, 10.03], [-3.2, -7.16, 9.95], [-4.8, -12.42, 10.56], [-3.2, -7.65, 12.02], [-3.2, -9.63, 12.61], [-4.8, -12.86, 12.61], [-3.2, -11.61, 13.21], [-4.8, -6.86, 14.68], [-4.8, -8.84, 15.27], [-3.2, -12.07, 15.27], [-4.8, -10.82, 15.86], [-6.4, -12.52, 17.33], [-3.2, -8.04, 17.93], [-4.8, -11.28, 17.93], [-3.2, -10.03, 18.52], [-4.83, -11.71, 19.98], [-4.81, -7.25, 20.57], [-3.26, -10.47, 20.59], [-4.85, -9.2, 21.21], [-6.46, -10.88, 22.58], [-6.31, -12.9, 22.98], [-4.91, -9.66, 23.29], [-3.31, -8.47, 24.03], [-6.4, -9.3, 6.84], [-6.4, -11.27, 7.42], [-8.0, -8.24, 7.43], [-6.4, -6.84, 7.87], [-8.0, -8.45, 9.45], [-8.0, -10.43, 10.03], [-6.4, -7.16, 9.95], [-8.0, -12.42, 10.56], [-6.4, -7.65, 12.02], [-6.4, -9.63, 12.61], [-8.0, -12.86, 12.61], [-6.4, -11.61, 13.21], [-8.0, -6.86, 14.68], [-8.0, -8.84, 15.27], [-6.4, -12.07, 15.27], [-8.0, -10.82, 15.86], [-3.2, -12.52, 17.33], [-6.4, -8.04, 17.93], [-8.0, -11.28, 17.93], [-6.4, -10.03, 18.52], [-8.04, -11.7, 19.99], [-8.03, -7.25, 20.6], [-6.45, -10.45, 20.58], [-8.07, -9.23, 21.22], [-3.33, -10.92, 22.66], [-0.09, -0.06, 23.02], [-8.11, -9.75, 23.27], [-6.58, -8.62, 24.13], [-8.65, -9.64, 44.16], [-5.55, -8.14, 44.36], [-5.18, -11.67, 44.01], [-2.16, -6.47, 43.86], [-1.47, -1.68, 43.75], [-5.28, -0.98, 43.84], [-6.47, -9.9, 43.58], [-3.22, -0.34, 43.42], [-6.58, -6.59, 43.23], [-6.31, -2.42, 43.17], [-3.23, -11.27, 43.2], [-3.02, -4.75, 43.1], [-3.56, -8.07, 43.52], [-7.08, -4.17, 43.32], [-4.56, -3.29, 43.01], [-7.54, -11.56, 42.6], [-4.59, -6.21, 42.64], [-4.38, -9.67, 42.28], [-7.05, -8.47, 42.09], [-6.51, -2.11, 41.4], [-3.18, -0.88, 41.4], [-2.9, -4.42, 41.04], [-3.35, -12.0, 41.03], [-2.89, -7.5, 40.86], [-6.83, -6.19, 40.88], [-4.03, -2.62, 40.54], [-4.63, -6.17, 40.51], [-7.68, -12.04, 40.49], [-7.65, -8.11, 40.37], [-7.39, -4.21, 40.23], [-4.31, -10.03, 40.27], [-1.36, -0.55, 40.18], [-8.16, -9.86, 40.03], [-5.66, -8.37, 39.79], [-5.33, -4.08, 39.76], [-5.75, -11.64, 39.72], [-2.09, -2.39, 39.42], [-4.94, -1.02, 39.33], [-7.9, -7.65, 38.55], [-4.29, -6.29, 38.48], [-3.99, -9.96, 38.16], [-1.14, -4.62, 38.13], [-0.77, -0.14, 38.06], [-7.9, -11.75, 37.84], [-5.14, -8.08, 37.68], [-5.56, -11.5, 37.63], [-5.49, -4.56, 37.56], [-5.38, -0.63, 37.5], [-8.46, -9.62, 37.43], [-2.0, -2.68, 37.37], [-2.41, -6.1, 37.32], [-6.05, -2.42, 37.17], [-3.59, -1.11, 36.94], [-6.41, -9.56, 36.87], [-3.56, -4.22, 36.84], [-3.26, -7.89, 36.52], [-6.06, -6.52, 36.45], [-5.78, -0.24, 35.68], [-5.38, -11.8, 35.61], [-1.88, -2.55, 35.29], [-8.63, -10.13, 35.26], [-1.85, -5.65, 35.19], [-5.78, -4.34, 34.97], [-3.02, -0.67, 34.81], [-3.44, -4.09, 34.76], [-6.58, -10.07, 34.69], [-6.46, -6.14, 34.63], [-6.34, -2.21, 34.56], [-3.08, -8.19, 34.5], [-3.49, -11.6, 34.45], [-7.14, -7.93, 34.3], [-4.67, -6.62, 34.07], [-4.29, -2.14, 34.0], [-4.64, -9.72, 33.97], [-1.14, -0.48, 33.65], [-7.14, -12.03, 33.58], [-6.86, -5.75, 32.81], [-3.26, -4.38, 32.74], [-2.96, -8.06, 32.42], [-6.51, -2.72, 32.39], [-2.94, -11.16, 32.32], [-6.86, -9.85, 32.1], [-4.11, -6.18, 31.94], [-4.52, -9.59, 31.89], [-4.46, -2.66, 31.82], [-7.54, -11.65, 31.76], [-7.42, -7.72, 31.69], [-0.96, -0.78, 31.63], [-1.38, -4.19, 31.58], [-5.02, -0.52, 31.43], [-5.75, -12.13, 31.2], [-5.37, -7.65, 31.13], [-2.52, -2.31, 31.1], [-2.22, -5.99, 30.78], [-5.02, -4.62, 30.71], [-7.97, -11.24, 29.92], [-4.5, -9.89, 29.79], [-0.74, -0.63, 29.52], [-7.56, -8.27, 29.51], [-7.24, -3.77, 29.53], [-4.78, -2.41, 29.19], [-5.18, -11.77, 29.06], [-2.27, -2.19, 29.0], [-5.52, -7.99, 28.99], [-5.39, -4.12, 28.94], [-5.24, -0.19, 28.72], [-2.04, -6.31, 28.76], [-2.53, -9.67, 28.76], [-6.22, -6.02, 28.46], [-3.73, -4.79, 28.3], [-3.21, -0.37, 28.31], [-3.58, -7.79, 28.26], [-3.34, -11.42, 27.84], [-6.37, -10.66, 27.54], [-6.05, -3.79, 27.22], [-2.21, -2.64, 26.99], [-1.98, -6.23, 26.62], [-5.31, -0.64, 26.49], [-8.28, -9.04, 26.65], [-5.73, -8.19, 26.64], [-3.12, -4.43, 26.16], [-3.52, -7.73, 26.08], [-3.38, -1.22, 25.88], [-6.62, -9.74, 26.06], [-6.41, -5.68, 26.19], [-3.32, -11.82, 25.81], [-6.63, -2.27, 25.83], [-7.87, -10.91, 25.02], [-5.01, -10.47, 25.23], [-4.51, -5.96, 25.43], [-1.47, -0.45, 25.53], [-1.23, -4.18, 25.02], [-4.49, -3.08, 25.32]], "relaxed_positions_A": [[-3.2, -2.84, 6.84], [-3.2, -4.81, 7.42], [-4.8, -1.78, 7.43], [-3.2, -0.38, 7.87], [-4.8, -1.99, 9.45], [-4.8, -3.97, 10.03], [-3.2, -0.7, 9.95], [-4.8, -5.96, 10.56], [-3.2, -1.19, 12.02], [-3.2, -3.17, 12.61], [-4.8, -6.4, 12.61], [-3.2, -5.15, 13.21], [-4.8, -0.4, 14.68], [-4.8, -2.38, 15.27], [-3.2, -5.61, 15.27], [-4.8, -4.36, 15.86], [-6.4, -6.06, 17.33], [-3.2, -1.58, 17.93], [-4.8, -4.81, 17.93], [-3.2, -3.56, 18.52], [-4.75, -5.29, 19.95], [-4.79, -0.8, 20.54], [-3.16, -4.03, 20.57], [-4.75, -2.78, 21.14], [-6.26, -4.59, 22.58], [-6.44, -6.62, 23.26], [-4.7, -3.2, 23.23], [-3.02, -1.93, 23.62], [-6.4, -2.84, 6.84], [-6.4, -4.81, 7.42], [-1.6, -1.78, 7.43], [-6.4, -0.38, 7.87], [-1.6, -1.99, 9.45], [-1.6, -3.97, 10.03], [-6.4, -0.7, 9.95], [-1.6, -5.96, 10.56], [-6.4, -1.19, 12.02], [-6.4, -3.17, 12.61], [-1.6, -6.4, 12.61], [-6.4, -5.15, 13.21], [-1.6, -0.4, 14.68], [-1.6, -2.38, 15.27], [-6.4, -5.61, 15.27], [-1.6, -4.36, 15.86], [-3.2, -6.06, 17.33], [-6.4, -1.58, 17.93], [-1.6, -4.81, 17.93], [-6.4, -3.56, 18.52], [-1.57, -5.3, 19.96], [-1.59, -0.82, 20.52], [-6.34, -4.06, 20.58], [-1.53, -2.83, 21.11], [-3.16, -4.51, 22.61], [-3.24, -6.55, 23.1], [-1.51, -3.33, 23.16], [-6.36, -2.03, 23.66], [-3.2, -9.3, 6.84], [-3.2, -11.27, 7.42], [-4.8, -8.24, 7.43], [-3.2, -6.84, 7.87], [-4.8, -8.45, 9.45], [-4.8, -10.43, 10.03], [-3.2, -7.16, 9.95], [-4.8, -12.42, 10.56], [-3.2, -7.65, 12.02], [-3.2, -9.63, 12.61], [-4.8, -12.86, 12.61], [-3.2, -11.61, 13.21], [-4.8, -6.86, 14.68], [-4.8, -8.84, 15.27], [-3.2, -12.07, 15.27], [-4.8, -10.82, 15.86], [-6.4, -12.52, 17.33], [-3.2, -8.04, 17.93], [-4.8, -11.28, 17.93], [-3.2, -10.03, 18.52], [-4.83, -11.71, 20.0], [-4.81, -7.25, 20.58], [-3.25, -10.48, 20.58], [-4.84, -9.2, 21.23], [-6.46, -10.88, 22.59], [-6.33, -12.9, 22.98], [-4.91, -9.67, 23.29], [-3.31, -8.48, 24.04], [-6.4, -9.3, 6.84], [-6.4, -11.27, 7.42], [-8.0, -8.24, 7.43], [-6.4, -6.84, 7.87], [-8.0, -8.45, 9.45], [-8.0, -10.43, 10.03], [-6.4, -7.16, 9.95], [-8.0, -12.42, 10.56], [-6.4, -7.65, 12.02], [-6.4, -9.63, 12.61], [-8.0, -12.86, 12.61], [-6.4, -11.61, 13.21], [-8.0, -6.86, 14.68], [-8.0, -8.84, 15.27], [-6.4, -12.07, 15.27], [-8.0, -10.82, 15.86], [-3.2, -12.52, 17.33], [-6.4, -8.04, 17.93], [-8.0, -11.28, 17.93], [-6.4, -10.03, 18.52], [-8.04, -11.7, 20.0], [-8.02, -7.26, 20.6], [-6.44, -10.45, 20.58], [-8.07, -9.23, 21.24], [-3.33, -10.93, 22.68], [-0.07, -0.07, 23.02], [-8.11, -9.76, 23.27], [-6.59, -8.65, 24.16], [-8.65, -9.65, 44.15], [-5.55, -8.14, 44.35], [-5.18, -11.68, 44.0], [-2.16, -6.48, 43.86], [-1.47, -1.69, 43.75], [-5.29, -0.99, 43.84], [-6.47, -9.91, 43.57], [-3.22, -0.35, 43.41], [-6.58, -6.6, 43.23], [-6.31, -2.43, 43.16], [-3.23, -11.28, 43.2], [-3.02, -4.76, 43.09], [-3.57, -8.08, 43.51], [-7.08, -4.18, 43.32], [-4.56, -3.3, 43.01], [-7.54, -11.57, 42.6], [-4.59, -6.22, 42.63], [-4.38, -9.68, 42.28], [-7.05, -8.47, 42.08], [-6.51, -2.11, 41.4], [-3.18, -0.89, 41.4], [-2.9, -4.43, 41.04], [-3.35, -12.01, 41.03], [-2.89, -7.51, 40.86], [-6.83, -6.2, 40.88], [-4.03, -2.63, 40.54], [-4.64, -6.18, 40.51], [-7.68, -12.05, 40.49], [-7.65, -8.12, 40.37], [-7.39, -4.22, 40.23], [-4.31, -10.04, 40.27], [-1.36, -0.56, 40.18], [-8.16, -9.87, 40.03], [-5.66, -8.38, 39.78], [-5.33, -4.09, 39.76], [-5.75, -11.65, 39.72], [-2.09, -2.4, 39.41], [-4.94, -1.03, 39.32], [-7.9, -7.66, 38.55], [-4.3, -6.3, 38.48], [-3.99, -9.97, 38.16], [-1.15, -4.63, 38.13], [-0.77, -0.15, 38.05], [-7.9, -11.76, 37.84], [-5.14, -8.09, 37.68], [-5.56, -11.51, 37.63], [-5.49, -4.57, 37.56], [-5.38, -0.64, 37.5], [-8.46, -9.63, 37.43], [-2.0, -2.69, 37.37], [-2.41, -6.1, 37.32], [-6.06, -2.43, 37.17], [-3.59, -1.12, 36.94], [-6.41, -9.56, 36.86], [-3.56, -4.22, 36.84], [-3.26, -7.9, 36.52], [-6.06, -6.53, 36.45], [-5.78, -0.25, 35.68], [-5.38, -11.8, 35.61], [-1.88, -2.56, 35.29], [-8.63, -10.14, 35.26], [-1.85, -5.66, 35.18], [-5.78, -4.35, 34.97], [-3.03, -0.68, 34.8], [-3.44, -4.09, 34.76], [-6.58, -10.08, 34.69], [-6.46, -6.15, 34.63], [-6.34, -2.21, 34.56], [-3.08, -8.2, 34.5], [-3.5, -11.61, 34.45], [-7.14, -7.94, 34.3], [-4.67, -6.63, 34.07], [-4.29, -2.15, 33.99], [-4.64, -9.73, 33.97], [-1.14, -0.49, 33.65], [-7.14, -12.04, 33.58], [-6.86, -5.76, 32.81], [-3.26, -4.39, 32.74], [-2.96, -8.06, 32.41], [-6.51, -2.72, 32.39], [-2.94, -11.17, 32.31], [-6.86, -9.86, 32.09], [-4.11, -6.19, 31.93], [-4.53, -9.6, 31.89], [-4.46, -2.67, 31.82], [-7.54, -11.66, 31.75], [-7.43, -7.72, 31.69], [-0.96, -0.78, 31.62], [-1.38, -4.2, 31.58], [-5.02, -0.53, 31.43], [-5.75, -12.14, 31.2], [-5.38, -7.66, 31.12], [-2.53, -2.32, 31.1], [-2.23, -6.0, 30.77], [-5.02, -4.63, 30.71], [-7.98, -11.25, 29.93], [-4.5, -9.9, 29.8], [-0.74, -0.64, 29.52], [-7.55, -8.28, 29.53], [-7.25, -3.77, 29.54], [-4.78, -2.42, 29.2], [-5.17, -11.78, 29.05], [-2.28, -2.2, 28.99], [-5.52, -8.01, 28.97], [-5.39, -4.14, 28.93], [-5.24, -0.21, 28.7], [-2.04, -6.32, 28.75], [-2.53, -9.68, 28.75], [-6.23, -6.02, 28.47], [-3.73, -4.8, 28.3], [-3.21, -0.38, 28.35], [-3.58, -7.8, 28.27], [-3.33, -11.43, 27.84], [-6.38, -10.68, 27.56], [-6.06, -3.79, 27.23], [-2.23, -2.66, 26.99], [-1.97, -6.24, 26.62], [-5.29, -0.66, 26.49], [-8.28, -9.06, 26.68], [-5.72, -8.21, 26.67], [-3.12, -4.45, 26.15], [-3.52, -7.76, 26.09], [-3.38, -1.26, 25.82], [-6.62, -9.76, 26.06], [-6.41, -5.69, 26.18], [-3.31, -11.83, 25.79], [-6.64, -2.28, 25.83], [-7.85, -10.93, 25.03], [-5.01, -10.49, 25.25], [-4.51, -5.98, 25.47], [-1.46, -0.47, 25.58], [-1.23, -4.19, 25.02], [-4.51, -3.12, 25.31]], "largest_force_eV_per_A": 0.045}, "run_times": ["structure search with the learned potential PET-MAD and D3 (245 atoms): 681 s on 16 vCPUs (AMD EPYC).", "r²SCAN+rVV10 potentials and edges of a bulk crystal in our DFT code, 2 runs (4 to 19 atoms): 5 to 9 s each on 16 vCPUs (AMD EPYC, Intel Xeon).", "HSE06 band edges of a bulk crystal in our DFT code (4 atoms): 9 s on 16 vCPUs (AMD EPYC).", "HSE06 band edges of a bulk crystal in our DFT code (19 atoms): 12 s on 60 vCPUs (AMD EPYC).", "r²SCAN+rVV10 relaxation of a slab in our DFT code, 5 runs (112 to 245 atoms): 165 to 3,225 s each on 16 vCPUs (Intel Xeon).", "r²SCAN+rVV10 single point of a slab in our DFT code, 5 runs (112 to 245 atoms): 72 to 662 s each on 16 vCPUs (Intel Xeon)."]}